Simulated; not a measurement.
{"property": "segregation of a dopant, solute or vacancy to a planar fault", "host": "TiN", "host_structure": "rock-salt", "fault": "coherent twin boundary through the cations on (1 1 1)", "guest": "V on a site of Ti", "series": ["Guests on sites of Ti at the coherent twin boundary through the cations on (1 1 1) in rock-salt TiN"], "definition": "A segregation energy is that of the cell with the guest at a site, less that with it at the reference, 7.4 Å from the fault's middle. A negative one means that the fault binds the guest. The crystal is mirrored across the boundary.", "method": "r²SCAN, with plane waves and PAW, in a fixed periodic cell of 252 sites, in which the faults lie 17 Å apart and the guest 9.0 Å from its images. The learned potential PET-MAD, which knows no charge, relaxed 12 starts, with the guest or its neighbours pushed off each site. r²SCAN relaxed every atom, from each ideal site, keeping each start's symmetry. The plane waves faded out smoothly about a cutoff of 510 eV, with Gaussian smearing of 0.2 eV, and energies are taken to zero width. It was relaxed on 3×3×1 k-points, and its energy is on 8×8×2. The DFT code's search for lower electronic states ran on each final structure, on the coarser mesh, and included magnetic ones. PBEsol and RPBE repeated the main sites as single points on r²SCAN's structures, at 480 and 480 eV. The structures were scaled by 0.993 for PBEsol and 1.010 for RPBE, which brings the pure host to that functional's own volume. There is no spin–orbit coupling, and no vibration or temperature. Neighbours are listed out to 2.58 Å, or to 1.22 times the nearest one's distance if that is more. The guest was also pushed 0.3 Å and relaxed again, at the twin's own site along the normal and both ways in the plane, and at the farthest site along the normal.", "known_errors": "These segregation energies haven't been checked against measurements. Wider or longer cells, or denser k-meshes, moved the energies of ten substitutional solutes in nonmagnetic elemental metals by 0.005 eV (5%) on average, and at most by 0.02. Larger cells weren't tried in compounds. A search with three times the starts and no symmetry changed one of 13 cases drawn at random, none of them an interstitial, by over 0.01 eV. That was Ni in TiN, by 0.06, which can leave its site in several directions. A metal's expansion is an estimate, corrected by the finer mesh's stress and a guessed stiffness, and can differ by 0.05 Å from its relaxed structure's.", "doubts": ["Some of these results are doubtful; see the notes after them."], "segregation_energy_on_the_site_nearest_the_fault's_middle_eV": {"r2SCAN": 0.111, "PBEsol": -0.119, "RPBE": -0.08}, "agreement": "The methods disagree on the sign. They span 0.23, or 223% of their mean size.", "lowest_site_near_the_fault": {"height_ang": -2.48, "segregation_energy_eV": {"r2SCAN": 0.027, "PBEsol": 0.064, "RPBE": 0.037}}, "sites": [{"height_ang": 0.0, "segregation_energy_eV": {"r2SCAN": 0.111, "PBEsol": -0.119, "RPBE": -0.08}, "r2SCAN": {"without_the_guest": {"neighbours_ang": "6 N at 2.159", "bader_charge_e": 1.68}, "neighbours_ang": "6 N at 2.143", "move_off_the_site_ang": 0.0, "bader_charge_e": 1.44, "moment_muB": 0.76, "segregation_on_the_coarser_mesh_eV": 0.116}}, {"height_ang": -2.48, "segregation_energy_eV": {"r2SCAN": 0.027, "PBEsol": 0.064, "RPBE": 0.037}, "r2SCAN": {"without_the_guest": {"neighbours_ang": "3 N at 2.096, 3 N at 2.116", "bader_charge_e": 1.88}, "neighbours_ang": "3 N at 2.103, 3 N at 2.128", "move_off_the_site_ang": 0.06, "bader_charge_e": 1.59, "moment_muB": 1.56, "segregation_on_the_coarser_mesh_eV": -0.001}}, {"height_ang": -4.94, "segregation_energy_eV": {"r2SCAN": -0.017}, "r2SCAN": {"without_the_guest": {"neighbours_ang": "3 N at 2.113, 3 N at 2.126", "bader_charge_e": 1.82}, "neighbours_ang": "6 N at 2.123", "move_off_the_site_ang": 0.02, "bader_charge_e": 1.57, "moment_muB": 1.52, "segregation_on_the_coarser_mesh_eV": -0.033}}, {"height_ang": -7.37, "role": "the reference", "stands_at_eV": 0.0, "r2SCAN": {"without_the_guest": {"neighbours_ang": "3 N at 2.111, 3 N at 2.120", "bader_charge_e": 1.83}, "neighbours_ang": "3 N at 2.118, 3 N at 2.123", "move_off_the_site_ang": 0.02, "bader_charge_e": 1.57, "moment_muB": 1.53}}], "change_in_the_fault's_energy_for_each_percent_of_those_sites_mJ_per_m2": {"about": "It's an estimate for dilute guests spread at random, with no segregation. One part sums the energies on the 3 atomic planes of Ti nearest the fault, and is uncertain by about 1.1, from the reference alone. The other is from the fault's own stress, as each per cent changes the lattice by −0.013%, taken as alike along all axes.", "r2SCAN": 2.5, "its_parts": {"from_the_sites": 3.4, "from_the_lattice": -0.9}}, "relaxation_volume_at_the_reference_from_the_cell's_pressure_r2SCAN_ang3": -0.8, "clean_fault_r2SCAN": {"energy_mJ_per_m2": 437, "expansion_along_the_normal_ang": 0.09, "volume_for_each_site_ang3": 9.53}, "perfect_crystal_r2SCAN": {"space_group": "Fm-3m (225)", "unstrained_cell_to_which_the_indices_refer": {"a_ang": 4.232, "b_ang": 4.232, "c_ang": 4.232, "alpha": 90.0, "beta": 90.0, "gamma": 90.0}, "bulk_modulus_at_fixed_shape_and_sites_GPa": 296}, "structures_r2SCAN": {"about": "The atoms are those nearest the guest, in Å from it, with z along the fault's normal.", "cell_ang": [[8.978, 0.0, 0.0], [-4.489, 7.775, 0.0], [0.0, 0.0, 34.388]], "at_a_height_of_0.0_ang": ["V 0.000 0.000 0.000", "N -1.485 -0.858 -1.285", "N -1.485 -0.858 1.285", "N 0.000 1.715 -1.285", "N 0.000 1.715 1.285", "N 1.485 -0.858 -1.285", "N 1.485 -0.858 1.285", "Ti 1.488 2.581 0.000", "Ti -1.491 -2.579 0.000", "Ti 2.979 -0.002 0.000", "Ti 1.491 -2.579 0.000", "Ti -2.979 -0.002 0.000", "Ti -1.488 2.581 0.000", "Ti 1.494 0.862 -2.480", "Ti 1.494 0.862 2.480", "Ti 0.000 -1.725 -2.480", "Ti 0.000 -1.725 2.480", "Ti -1.494 0.862 -2.480", "Ti -1.494 0.862 2.480", "N 2.988 1.725 -1.291", "N 2.988 1.725 1.291", "N 0.000 -3.451 -1.291", "N 0.000 -3.451 1.291", "N -2.988 1.725 -1.291", "N -2.988 1.725 1.291", "N 0.000 0.000 -3.699", "N 0.000 0.000 3.699"], "at_the_reference": ["V 0.000 0.000 0.000", "N -1.501 -0.867 -1.217", "N 0.000 1.733 -1.217", "N 1.501 -0.867 -1.217", "N 1.498 0.865 1.231", "N 0.000 -1.730 1.231", "N -1.498 0.865 1.231", "Ti -1.489 -0.860 2.432", "Ti 1.493 0.862 -2.428", "Ti 0.000 1.719 2.432", "Ti 0.000 -1.723 -2.428", "Ti 1.489 -0.860 2.432", "Ti -1.493 0.862 -2.428", "Ti 1.490 2.580 0.014", "Ti -1.490 -2.580 0.014", "Ti 2.979 0.000 0.014", "Ti 1.490 -2.580 0.014", "Ti -2.979 0.000 0.014", "Ti -1.490 2.580 0.014", "N 0.000 0.000 -3.650", "N 2.992 1.727 -1.211", "N 0.000 -3.454 -1.211", "N -2.992 1.727 -1.211", "N 2.992 -1.728 1.227", "N 0.000 3.455 1.227", "N -2.992 -1.728 1.227", "N 0.000 0.000 3.678"]}, "notes_on_the_results": {"doubts": ["In PBEsol the largest moments at the main sites are 0, 0 and 0 μB, unlike r²SCAN's, so its energies are of another magnetic state."]}, "run_times": ["r²SCAN relaxation of the perfect crystal, in the DFT code (2 atoms): 21 s on 8 vCPUs (AMD EPYC).", "a search of a boundary's structures on the learned potential PET-MAD (28 atoms): 35 s on 16 vCPUs (Intel Xeon).", "r²SCAN relaxation of a fault, with single points of it and of the perfect crystal, in the DFT code (28 atoms): 541 s on 16 vCPUs (AMD EPYC).", "a search of a guest's sites and forms on the learned potential PET-MAD (252 atoms): 86 s on 16 vCPUs (AMD EPYC).", "r²SCAN runs of the wide cell without a guest, in the DFT code, 2 runs (252 atoms): 147 to 843 s each on 16 vCPUs (AMD EPYC).", "r²SCAN relaxation and single point of a guest at one site, in the DFT code, 2 runs (252 atoms): 69 to 75 s each on one H200.", "r²SCAN relaxation and single point of a guest at one site, in the DFT code, 2 runs (252 atoms): 59 to 79 s each on one H100.", "r²SCAN relaxation and single point of a guest at one site, in the DFT code, 4 runs (252 atoms): 879 to 1,444 s each on 32 vCPUs (AMD EPYC).", "PBEsol search for the perfect crystal's volume, in the DFT code (2 atoms): 8 s on 8 vCPUs (AMD EPYC).", "PBEsol single points on r²SCAN's structures, in the DFT code, 2 runs (252 atoms): 1,054 to 1,976 s each on 32 vCPUs (AMD EPYC).", "PBEsol single points on r²SCAN's structures, in the DFT code (252 atoms): 971 s on 16 vCPUs (Intel Xeon).", "RPBE search for the perfect crystal's volume, in the DFT code (2 atoms): 6 s on 8 vCPUs (AMD EPYC).", "RPBE single points on r²SCAN's structures, in the DFT code, 2 runs (252 atoms): 680 to 1,117 s each on 32 vCPUs (AMD EPYC).", "RPBE single points on r²SCAN's structures, in the DFT code (252 atoms): 1,342 s on 16 vCPUs (AMD EPYC)."]}